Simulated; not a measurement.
{"material": "Cmcm CaPtO₃(010) on P4mm BaTiO₃(210)", "family": "junctions of semiconductors and insulators", "design": {"substrate": "BaTiO3", "film": "CaPtO3", "fit": 1}, "method": "One abrupt interface between two stoichiometric slabs in vacuum, at 0 K, with the film strained to the substrate. Indices are on the axes of each space group's standard setting. Each crystal was relaxed beforehand in r²SCAN+rVV10 in VASP. The learned potential PET-MAD ranked its faces and endings, and with D3 chose the arrangement, and but for magnetic metals and some other magnets set the film's thinning and inner displacements and each slab's far face, which DFT holds as they are. r²SCAN+rVV10 in our DFT code (PAW, 480 eV, dipole correction) relaxed up to 6 Å on each side of the interface, and the same atoms of each slab alone, for up to three pairs of endings. The values are those of the pair with the highest work of separation less the cost of its two cuts, which is the potential's less what the bare slabs gain in DFT. That pair's bare film is then compared, by its shape, with a table, made once beforehand, of the substrates that this library's calculations relaxed for the same cut of its face. Here the most like of them lies clearly above the lowest in a cell that tiles this one, of those with no more paired anions. So the film is also started from that lowest slab, strained to fit, and relaxed and run in the same way as the search's. It ends 0.31 J/m² lower, so the work of separation, the film's bare levels and the dipole are that film's. The field that carries the film's band edges to the interface in the joined cell is still fitted with the search's own film. Band edges are those of the unstrained bulk crystals in HSE06, plus any spin–orbit shift, lined up by the atoms' potentials in each slab's middle, and followed to the interface along any field there. The spin–orbit shifts of BaTiO₃ and CaPtO₃ are from r²SCAN in VASP.", "check_against_measurements": {"summary": "The valence offsets were compared with published measurements on 103 pairs, whatever face was measured, and the conduction offsets on 40, many of them derived from measured gaps. They were 0.91 and 0.93 eV off (root mean square). Half of the valence offsets were within 0.38 eV, but 19 missed by over 1 eV, and the worst by 3.9 eV. Sorted afterwards, those with a face that is said to be made neutral by a partly filled plane, or with a warning of a field, did no better than predicting no change, and those with a gap of over 6 eV were about 1.2 eV off. The work and the dipole are unchecked. About a fifth of the library was added after this comparison: most of its magnets, ordered alloys and semimetals, every crystal of over 24 atoms, and those with Pr, Nd or a noble gas.", "properties": {"valence offset": {"bar": "missed, with a mean error in a change of 0.92 eV, against a bar of 0.35 and 1.76 for predicting no change", "least_change_taken_as_resolved": "0.95 eV"}, "conduction offset": {"bar": "missed, with a mean error in a change of 0.70 eV, against a bar of 0.35 and 1.42 for predicting no change", "least_change_taken_as_resolved": "0.95 eV"}}}, "known_limit": "Our DFT code often warns that a k-mesh, which is shifted off Γ, lacks the crystal's symmetry. For 107 bulk crystals with that warning, the HSE06 gaps were within 0.1 eV of VASP's. Its effect on the slabs is untested.", "warnings": ["Nothing tests how far the two crystals would react in time, or whether this interface could be grown. Other faces, endings or oxygen contents can give very different values."], "caution": "Some of these results are doubtful; see the notes after them.", "substrate": {"formula": "BaTiO3", "space_group": "P4mm", "lattice_lengths_A": [3.976, 3.976, 4.038], "face": "(210)", "cells_in_the_ending": 1, "outer_planes_before_relaxing": "BaO, TiO₂ at 0.9 Å, BaO at 1.8 Å, TiO₂ at 2.7 Å", "on_the_relaxed_bare_face": "each element's outermost atom lies at a depth of 0.0 Å for O, 0.2 Å for Ba and 1.0 Å for Ti", "hse06_gap_eV": 3.28, "r2scan_rvv10_gap_without_spin_orbit_coupling_eV": 2.21, "spin_orbit_coupling_included": true, "bare_ionisation_energy_eV": null, "bare_electron_affinity_eV": null}, "film": {"formula": "CaPtO3", "space_group": "Cmcm", "lattice_lengths_A": [3.142, 9.849, 7.357], "face": "(010)", "cells_in_the_ending": 1, "outer_planes_before_relaxing": "Ca, O₂ at 1.2 Å, O at 1.7 Å, Pt₂ at 2.5 Å (the cut goes through a plane of Ca₂, and leaves it partly filled, with Ca)", "on_the_relaxed_bare_face": "each element's outermost atom lies at a depth of 0.0 Å for Ca, 0.8 Å for O and 2.0 Å for Pt", "note": "The lattice lengths are the unstrained crystal's, and the bare levels the strained film's.", "hse06_gap_eV": 3.1, "r2scan_rvv10_gap_without_spin_orbit_coupling_eV": 1.64, "spin_orbit_coupling_included": true, "bare_ionisation_energy_eV": 2.79, "bare_electron_affinity_eV": -0.31}, "fit": "3 cells of CaPtO₃(010) on 2 of BaTiO₃(210), with [10-1] along [001], in 71.8 Å² and 260 atoms; the film is strained by +3.7% and −0.1% in the plane and −1.4% along its normal", "values": {"valence_offset_eV": 0.83, "conduction_offset_eV": 0.65, "work_of_separation_J_per_m2": 1.82, "shortest_distance_across_A": 2.21, "interface_dipole_eV": null, "alignment": "staggered (type II), with the lower conduction edge in BaTiO₃ and the higher valence edge in CaPtO₃"}, "standard_errors": {}, "definitions": {"valence_offset_eV": "The film's valence edge less the substrate's.", "conduction_offset_eV": "The film's conduction edge less the substrate's.", "work_of_separation_J_per_m2": "The energy to part the interface into two relaxed slabs, with the film still strained.", "shortest_distance_across_A": "The shortest distance between an atom of the substrate and one of the film.", "interface_dipole_eV": "How far joining raises the film's levels against the substrate's, from where a common vacuum level puts them."}, "search": ["the learned potential PET-MAD, with D3's dispersion, relaxed 128 placings of 6 pairs of endings, and has a work of separation of 2.35 J/m² for this one, against its own bare slabs", "BaTiO₃ ends, before relaxing and in one cell of its face, in BaO, TiO₂ at 0.9 Å, BaO at 1.8 Å, TiO₂ at 2.7 Å", "CaPtO₃ ends, before relaxing and in one cell of its face, in Ca, O₂ at 1.2 Å, O at 1.7 Å, Pt₂ at 2.5 Å (the cut goes through a plane of Ca₂, and leaves it partly filled, with Ca)"], "other_endings": ["with BaTiO₃ ending in TiO₂, BaO at 0.9 Å, TiO₂ at 1.8 Å, BaO at 2.7 Å, the search's own cells rank 0.30 J/m² behind in the same DFT, and that pair was taken no further", "with BaTiO₃ ending in TiO₂, BaO at 0.9 Å, TiO₂ at 1.8 Å, BaO at 2.7 Å and CaPtO₃ ending in Ca, O₂ at 1.2 Å, O at 1.6 Å, Pt₂ at 2.5 Å (the cut goes through a plane of Ca₂, and leaves it partly filled, with Ca), the search's own cells rank 0.81 J/m² behind in the same DFT, and that pair was taken no further"], "bonding": "shortest distance across 2.21 Å (Ca–O, the film's atom first); contacts within 1.17 times their covalent radii and 0.7 Å of both atoms' shortest: Ca–O 8.4 per nm² at 2.21–2.43 Å, O–Ba 11.1 per nm² at 2.43–2.85 Å, Pt–Ba 2.8 per nm² at 3.11–3.35 Å", "structure": {"cell_A": [[-8.076, 0.0, 0.0], [-4.038, -8.891, 0.0], [0.0, 0.0, 57.6]], "symbols": "Ti O O Ba O Ti O O Ba O Ti O O Ba O Ti O O Ba O Ti O O Ba O Ti O O Ba O Ti O O Ba O Ti O O Ba O Ti O O Ba O Ti O O Ba O Ti O O Ba O Ti O O Ba O Ti O O Ba O Ti O O Ba O Ti O O Ba O Ti O O Ba O Ti O O Ba O Ti O O Ba O Ti O O Ba O Ti O O Ba O Ti O O Ba O Ti O O Ba O Ca O O O Pt Pt O O O Ca Ca O O O Pt Pt O O O Ca Ca O O O Pt Pt O O O Ca Ca O O O Pt Pt O O O Ca Ca O O O Pt Pt O O O Ca Ca O O O Pt Pt O O O Ca Ca O O O Pt Pt O O O Ca Ca O O O Pt Pt O O O Ca Ca O O O Pt Pt O O O Ca Ca O O O Pt Pt O O O Ca Ca O O O Pt Pt O O O Ca Ca O O O Pt Pt O O O Ca Ca O O O Pt Pt O O O Ca Ca O O O Pt Pt O O O Ca Ca O O O Pt Pt O O O Ca", "substrate_atoms": 110, "positions_from_the_learned_potential_A": [[-6.02, -6.02, 7.14], [-4.2, -6.29, 6.71], [-6.08, -1.6, 7.16], [-4.05, -0.08, 7.79], [-6.1, -4.45, 7.89], [-5.99, -2.56, 8.6], [-4.13, -2.63, 8.83], [-6.12, -7.11, 8.55], [-8.07, -5.24, 9.73], [-6.13, -0.83, 9.7], [-5.98, -8.07, 10.63], [-4.15, -7.99, 10.5], [-6.11, -3.62, 10.65], [-8.06, -1.84, 11.41], [-6.12, -6.27, 11.42], [-5.99, -4.45, 12.35], [-4.12, -4.45, 12.35], [-2.06, 0.0, 12.35], [-8.06, -7.11, 13.24], [-6.1, -2.67, 13.24], [-5.99, -0.89, 14.13], [-4.12, -0.89, 14.13], [-6.1, -5.33, 14.13], [-8.06, -3.56, 15.01], [-6.1, -8.0, 15.01], [-5.99, -6.22, 15.9], [-4.12, -6.22, 15.9], [-6.1, -1.78, 15.9], [-4.03, 0.0, 16.79], [-6.1, -4.45, 16.79], [-5.99, -2.67, 17.68], [-4.12, -2.67, 17.68], [-6.1, -7.11, 17.68], [-8.06, -5.33, 18.57], [-6.1, -0.89, 18.57], [-5.99, -8.0, 19.46], [-4.12, -8.0, 19.46], [-6.1, -3.56, 19.46], [-8.09, -1.72, 20.42], [-6.11, -6.18, 20.33], [-5.97, -4.39, 21.16], [-4.11, -4.45, 21.27], [-6.11, -8.8, 21.21], [-8.09, -7.2, 22.09], [-6.11, -2.73, 22.12], [-5.98, -0.87, 23.2], [-4.11, -0.91, 23.03], [-6.04, -5.4, 23.03], [-8.08, -3.53, 23.86], [-6.29, -8.01, 24.23], [-5.82, -6.29, 24.59], [-4.0, -6.27, 24.99], [-6.14, -1.81, 24.75], [-5.86, -3.15, 26.95], [-6.82, -5.3, 25.65], [-10.06, -6.02, 7.14], [-8.24, -6.29, 6.71], [-2.04, -1.6, 7.16], [-8.08, -0.08, 7.79], [-2.06, -4.45, 7.89], [-1.96, -2.56, 8.6], [-8.17, -2.63, 8.83], [-10.16, -7.11, 8.55], [-4.03, -5.24, 9.73], [-2.09, -0.83, 9.7], [-10.02, -8.07, 10.63], [-8.18, -7.99, 10.5], [-2.07, -3.62, 10.65], [-4.03, -1.84, 11.41], [-10.15, -6.27, 11.42], [-10.03, -4.45, 12.35], [-8.16, -4.45, 12.35], [-6.1, 0.0, 12.35], [-4.03, -7.11, 13.24], [-2.06, -2.67, 13.24], [-1.95, -0.89, 14.13], [-8.16, -0.89, 14.13], [-10.14, -5.33, 14.13], [-4.03, -3.56, 15.01], [-10.14, -8.0, 15.01], [-10.03, -6.22, 15.9], [-8.16, -6.22, 15.9], [-2.06, -1.78, 15.9], [-8.06, 0.0, 16.79], [-2.06, -4.45, 16.79], [-1.95, -2.67, 17.68], [-8.16, -2.67, 17.68], [-10.14, -7.11, 17.68], [-4.03, -5.33, 18.57], [-2.06, -0.89, 18.57], [-10.03, -8.0, 19.46], [-8.16, -8.0, 19.46], [-2.06, -3.56, 19.46], [-4.01, -1.72, 20.4], [-10.14, -6.2, 20.35], [-10.01, -4.43, 21.21], [-8.16, -4.44, 21.25], [-6.11, -0.0, 21.15], [-4.03, -7.2, 22.02], [-2.1, -2.73, 22.25], [-2.03, -0.9, 23.38], [-8.31, -0.91, 23.12], [-10.02, -5.42, 23.03], [-3.98, -3.5, 23.84], [-10.32, -8.05, 23.71], [-10.19, -6.25, 24.72], [-9.13, -7.31, 25.76], [-2.19, -1.72, 25.02], [-11.4, -8.64, 26.56], [-9.84, -4.67, 25.61], [-6.63, -1.4, 50.89], [-3.36, -3.51, 50.07], [-8.56, -2.26, 50.07], [-5.96, -2.88, 49.56], [-7.69, -3.65, 48.82], [-4.23, -2.12, 48.83], [-9.33, -4.36, 48.01], [-5.21, -0.78, 47.58], [-8.05, -2.03, 47.58], [-11.34, -8.81, 46.4], [-1.92, -2.88, 46.39], [-2.63, -4.96, 45.21], [-7.94, -3.77, 45.21], [-6.63, -1.4, 44.79], [-8.31, -2.14, 43.97], [-4.95, -0.66, 43.97], [-1.92, -2.88, 43.15], [-4.58, -2.28, 42.72], [-7.34, -3.48, 42.73], [-6.63, -1.4, 41.54], [-9.33, -4.36, 41.54], [-3.3, -3.48, 40.35], [-8.62, -2.28, 40.36], [-5.96, -2.89, 39.93], [-7.64, -3.62, 39.11], [-4.28, -2.14, 39.11], [-9.33, -4.36, 38.3], [-5.25, -0.8, 37.87], [-8.01, -2.0, 37.87], [-11.34, -8.81, 36.69], [-1.92, -2.88, 36.69], [-2.63, -4.96, 35.5], [-7.94, -3.77, 35.5], [-6.63, -1.4, 35.08], [-8.31, -2.14, 34.26], [-4.95, -0.66, 34.26], [-1.92, -2.88, 33.44], [-9.96, -8.21, 33.02], [-0.61, -0.52, 33.02], [-6.63, -1.39, 31.82], [-9.34, -4.36, 31.85], [-3.31, -3.45, 30.65], [-8.62, -2.22, 30.64], [-11.35, -8.82, 30.18], [-7.63, -3.61, 29.49], [-4.25, -2.11, 29.39], [-9.34, -4.29, 28.72], [-5.23, -0.78, 28.1], [-8.02, -2.05, 28.12], [-1.93, -2.92, 27.09], [-3.94, -7.33, 50.89], [-4.7, -0.55, 50.07], [-5.87, -8.19, 50.07], [-11.34, -8.81, 49.56], [-0.96, -0.69, 48.82], [-9.62, -8.05, 48.83], [-2.6, -1.4, 48.01], [-10.59, -6.71, 47.58], [-5.36, -7.96, 47.58], [-4.61, -5.85, 46.4], [-7.31, -8.81, 46.39], [-3.98, -2.0, 45.21], [-1.21, -0.8, 45.21], [-3.94, -7.33, 44.79], [-5.62, -8.07, 43.97], [-10.33, -6.59, 43.97], [-7.31, -8.81, 43.15], [-9.96, -8.21, 42.72], [-0.61, -0.52, 42.73], [-3.94, -7.33, 41.54], [-2.6, -1.4, 41.54], [-4.65, -0.52, 40.35], [-5.92, -8.21, 40.36], [-11.34, -8.81, 39.93], [-0.91, -0.66, 39.11], [-9.66, -8.07, 39.11], [-2.6, -1.4, 38.3], [-10.64, -6.73, 37.87], [-5.32, -7.93, 37.87], [-4.61, -5.85, 36.69], [-7.31, -8.81, 36.69], [-3.98, -2.0, 35.5], [-1.21, -0.8, 35.5], [-3.94, -7.33, 35.08], [-5.62, -8.07, 34.26], [-10.33, -6.59, 34.26], [-7.31, -8.81, 33.44], [-3.23, -5.25, 33.02], [-5.99, -6.45, 33.02], [-3.94, -7.35, 31.81], [-2.58, -1.39, 31.84], [-4.65, -0.53, 30.63], [-5.89, -8.25, 30.6], [-4.61, -5.85, 30.23], [-0.92, -0.65, 29.33], [-9.67, -8.07, 29.38], [-2.64, -1.31, 28.48], [-10.61, -6.69, 28.2], [-5.38, -7.93, 28.09], [-7.44, -8.71, 26.82], [-5.29, -4.36, 50.89], [-10.09, -6.48, 50.07], [-7.22, -5.22, 50.07], [-4.62, -5.85, 49.56], [-6.34, -6.61, 48.82], [-2.89, -5.09, 48.83], [-7.98, -7.33, 48.01], [-3.86, -3.74, 47.58], [-6.71, -4.99, 47.58], [-5.96, -2.89, 46.4], [-8.65, -5.85, 46.39], [-9.36, -7.93, 45.21], [-6.6, -6.73, 45.21], [-5.28, -4.37, 44.79], [-6.97, -5.11, 43.97], [-3.6, -3.62, 43.97], [-8.65, -5.84, 43.15], [-3.23, -5.25, 42.72], [-5.99, -6.45, 42.73], [-5.28, -4.37, 41.54], [-7.98, -7.33, 41.54], [-10.03, -6.45, 40.35], [-7.27, -5.25, 40.36], [-4.61, -5.85, 39.93], [-6.3, -6.59, 39.11], [-2.93, -5.1, 39.11], [-7.98, -7.33, 38.3], [-3.91, -3.76, 37.87], [-6.67, -4.96, 37.87], [-5.96, -2.89, 36.69], [-8.65, -5.85, 36.69], [-9.36, -7.93, 35.5], [-6.6, -6.73, 35.5], [-5.28, -4.37, 35.08], [-6.97, -5.11, 34.26], [-3.6, -3.62, 34.26], [-8.65, -5.84, 33.44], [-4.58, -2.28, 33.02], [-7.34, -3.48, 33.02], [-5.27, -4.36, 31.84], [-7.98, -7.33, 31.84], [-10.05, -6.48, 30.65], [-7.25, -5.24, 30.71], [-5.92, -2.87, 30.24], [-6.28, -6.61, 29.42], [-2.95, -5.12, 29.43], [-7.93, -7.41, 28.61], [-3.81, -3.74, 28.18], [-6.68, -4.98, 28.33], [-8.57, -5.76, 27.24]], "relaxed_positions_A": [[-6.02, -6.02, 7.14], [-4.2, -6.29, 6.71], [-6.08, -1.6, 7.16], [-4.05, -0.08, 7.79], [-6.1, -4.45, 7.89], [-5.99, -2.56, 8.6], [-4.13, -2.63, 8.83], [-6.12, -7.11, 8.55], [-8.07, -5.24, 9.73], [-6.13, -0.83, 9.7], [-5.98, -8.07, 10.63], [-4.15, -7.99, 10.5], [-6.11, -3.62, 10.65], [-8.06, -1.84, 11.41], [-6.12, -6.27, 11.42], [-5.99, -4.45, 12.35], [-4.12, -4.45, 12.35], [-2.06, 0.0, 12.35], [-8.06, -7.11, 13.24], [-6.1, -2.67, 13.24], [-5.99, -0.89, 14.13], [-4.12, -0.89, 14.13], [-6.1, -5.33, 14.13], [-8.06, -3.56, 15.01], [-6.1, -8.0, 15.01], [-5.99, -6.22, 15.9], [-4.12, -6.22, 15.9], [-6.1, -1.78, 15.9], [-4.03, 0.0, 16.79], [-6.1, -4.45, 16.79], [-5.99, -2.67, 17.68], [-4.12, -2.67, 17.68], [-6.1, -7.11, 17.68], [-8.06, -5.33, 18.57], [-6.1, -0.89, 18.57], [-5.99, -8.0, 19.46], [-4.12, -8.0, 19.46], [-6.1, -3.56, 19.46], [-8.09, -1.72, 20.41], [-6.11, -6.18, 20.33], [-5.98, -4.39, 21.16], [-4.1, -4.45, 21.27], [-6.11, -8.8, 21.22], [-8.09, -7.19, 22.09], [-6.11, -2.73, 22.12], [-5.98, -0.86, 23.19], [-4.12, -0.9, 23.03], [-6.04, -5.4, 23.03], [-8.08, -3.54, 23.86], [-6.3, -8.0, 24.25], [-5.83, -6.28, 24.6], [-4.01, -6.26, 25.01], [-6.14, -1.81, 24.75], [-5.86, -3.15, 26.93], [-6.83, -5.3, 25.65], [-10.06, -6.02, 7.14], [-8.24, -6.29, 6.71], [-2.04, -1.6, 7.16], [-8.08, -0.08, 7.79], [-2.06, -4.45, 7.89], [-1.96, -2.56, 8.6], [-8.17, -2.63, 8.83], [-10.16, -7.11, 8.55], [-4.03, -5.24, 9.73], [-2.09, -0.83, 9.7], [-10.02, -8.07, 10.63], [-8.18, -7.99, 10.5], [-2.07, -3.62, 10.65], [-4.03, -1.84, 11.41], [-10.15, -6.27, 11.42], [-10.03, -4.45, 12.35], [-8.16, -4.45, 12.35], [-6.1, 0.0, 12.35], [-4.03, -7.11, 13.24], [-2.06, -2.67, 13.24], [-1.95, -0.89, 14.13], [-8.16, -0.89, 14.13], [-10.14, -5.33, 14.13], [-4.03, -3.56, 15.01], [-10.14, -8.0, 15.01], [-10.03, -6.22, 15.9], [-8.16, -6.22, 15.9], [-2.06, -1.78, 15.9], [-8.06, 0.0, 16.79], [-2.06, -4.45, 16.79], [-1.95, -2.67, 17.68], [-8.16, -2.67, 17.68], [-10.14, -7.11, 17.68], [-4.03, -5.33, 18.57], [-2.06, -0.89, 18.57], [-10.03, -8.0, 19.46], [-8.16, -8.0, 19.46], [-2.06, -3.56, 19.46], [-4.01, -1.72, 20.39], [-10.14, -6.19, 20.35], [-10.01, -4.43, 21.2], [-8.16, -4.43, 21.25], [-6.11, 0.0, 21.16], [-4.03, -7.2, 22.02], [-2.1, -2.72, 22.25], [-2.03, -0.91, 23.37], [-8.31, -0.91, 23.12], [-10.02, -5.42, 23.03], [-3.98, -3.5, 23.83], [-10.33, -8.04, 23.72], [-10.2, -6.24, 24.72], [-9.13, -7.31, 25.77], [-2.2, -1.72, 25.02], [-11.4, -8.65, 26.54], [-9.84, -4.67, 25.61], [-6.63, -1.4, 50.87], [-3.35, -3.51, 50.05], [-8.56, -2.26, 50.05], [-5.96, -2.88, 49.54], [-7.68, -3.65, 48.81], [-4.23, -2.12, 48.81], [-9.32, -4.36, 47.99], [-5.21, -0.77, 47.56], [-8.05, -2.03, 47.56], [-11.34, -8.81, 46.38], [-1.92, -2.88, 46.37], [-2.63, -4.96, 45.19], [-7.94, -3.76, 45.19], [-6.63, -1.4, 44.77], [-8.31, -2.14, 43.95], [-4.95, -0.66, 43.95], [-1.92, -2.88, 43.13], [-4.58, -2.28, 42.71], [-7.34, -3.48, 42.71], [-6.63, -1.4, 41.52], [-9.32, -4.36, 41.52], [-3.3, -3.48, 40.34], [-8.61, -2.28, 40.34], [-5.95, -2.88, 39.91], [-7.64, -3.62, 39.1], [-4.27, -2.14, 39.1], [-9.32, -4.36, 38.28], [-5.25, -0.8, 37.85], [-8.01, -2.0, 37.86], [-11.34, -8.81, 36.67], [-1.92, -2.88, 36.67], [-2.63, -4.96, 35.48], [-7.94, -3.76, 35.48], [-6.63, -1.4, 35.06], [-8.31, -2.14, 34.24], [-4.95, -0.66, 34.24], [-1.92, -2.88, 33.42], [-9.96, -8.21, 33.0], [-0.61, -0.52, 33.0], [-6.63, -1.39, 31.8], [-9.34, -4.36, 31.83], [-3.3, -3.45, 30.64], [-8.63, -2.22, 30.63], [-11.36, -8.81, 30.17], [-7.63, -3.61, 29.48], [-4.25, -2.11, 29.38], [-9.34, -4.29, 28.71], [-5.23, -0.78, 28.1], [-8.02, -2.05, 28.11], [-1.93, -2.91, 27.08], [-3.94, -7.32, 50.87], [-4.7, -0.55, 50.05], [-5.87, -8.19, 50.05], [-11.34, -8.81, 49.54], [-0.95, -0.68, 48.81], [-9.61, -8.05, 48.81], [-2.59, -1.4, 47.99], [-10.59, -6.7, 47.56], [-5.36, -7.95, 47.56], [-4.61, -5.85, 46.38], [-7.3, -8.81, 46.37], [-3.98, -2.0, 45.19], [-1.21, -0.8, 45.19], [-3.94, -7.33, 44.77], [-5.62, -8.07, 43.95], [-10.33, -6.58, 43.95], [-7.3, -8.8, 43.13], [-9.96, -8.21, 42.71], [-0.61, -0.52, 42.71], [-3.94, -7.33, 41.52], [-2.59, -1.4, 41.52], [-4.65, -0.51, 40.34], [-5.92, -8.21, 40.34], [-11.34, -8.81, 39.91], [-0.91, -0.66, 39.1], [-9.66, -8.06, 39.1], [-2.59, -1.4, 38.28], [-10.63, -6.72, 37.85], [-5.32, -7.92, 37.86], [-4.61, -5.85, 36.67], [-7.31, -8.81, 36.67], [-3.98, -2.0, 35.48], [-1.21, -0.8, 35.48], [-3.94, -7.33, 35.06], [-5.62, -8.07, 34.24], [-10.33, -6.58, 34.24], [-7.3, -8.8, 33.42], [-3.23, -5.24, 33.0], [-5.99, -6.44, 33.0], [-3.94, -7.34, 31.8], [-2.58, -1.39, 31.82], [-4.64, -0.52, 30.62], [-5.9, -8.25, 30.59], [-4.62, -5.85, 30.23], [-0.92, -0.64, 29.33], [-9.66, -8.07, 29.38], [-2.64, -1.31, 28.48], [-10.6, -6.69, 28.2], [-5.38, -7.93, 28.1], [-7.44, -8.71, 26.8], [-5.29, -4.36, 50.87], [-10.08, -6.47, 50.05], [-7.21, -5.22, 50.05], [-4.61, -5.84, 49.54], [-6.34, -6.61, 48.81], [-2.88, -5.08, 48.81], [-7.98, -7.32, 47.99], [-3.86, -3.74, 47.56], [-6.71, -4.99, 47.56], [-5.96, -2.88, 46.38], [-8.65, -5.84, 46.37], [-9.36, -7.92, 45.19], [-6.59, -6.73, 45.19], [-5.28, -4.36, 44.77], [-6.97, -5.1, 43.95], [-3.6, -3.62, 43.95], [-8.65, -5.84, 43.13], [-3.23, -5.24, 42.71], [-5.99, -6.44, 42.71], [-5.28, -4.36, 41.52], [-7.98, -7.32, 41.52], [-10.03, -6.44, 40.34], [-7.27, -5.24, 40.34], [-4.61, -5.85, 39.91], [-6.29, -6.58, 39.1], [-2.93, -5.1, 39.1], [-7.98, -7.32, 38.28], [-3.9, -3.76, 37.85], [-6.67, -4.96, 37.86], [-5.96, -2.88, 36.67], [-8.65, -5.84, 36.67], [-9.36, -7.92, 35.48], [-6.59, -6.73, 35.48], [-5.28, -4.36, 35.06], [-6.97, -5.1, 34.24], [-3.6, -3.62, 34.24], [-8.65, -5.84, 33.42], [-4.58, -2.28, 33.0], [-7.34, -3.48, 33.0], [-5.27, -4.36, 31.83], [-7.98, -7.33, 31.82], [-10.04, -6.47, 30.64], [-7.26, -5.24, 30.7], [-5.92, -2.87, 30.23], [-6.28, -6.61, 29.42], [-2.94, -5.12, 29.42], [-7.93, -7.4, 28.6], [-3.82, -3.74, 28.18], [-6.67, -4.97, 28.32], [-8.56, -5.75, 27.23]], "largest_force_eV_per_A": 0.047}, "notes_on_the_results": {"warnings": ["Alone, the slab of CaPtO₃ has states deep in its gap, as a face that isn't fully reconstructed does. Its bare levels, the dipole and the work may therefore be far from a real surface's, and so may the line-up where the crystals hardly bond.", "The joined cell has rearranged, moving an atom of Ba in BaTiO₃ by 3.9 Å, and another search could end elsewhere.", "The crystals have begun to react or mix, and the values include that. These atoms have lost at least half of their shortest bonds to their own crystal, and are bonded to the other: 1 Ba of BaTiO₃ (from O to O).", "Alone, the slab of CaPtO₃ has rearranged, moving an atom of Ca by 4.1 Å. Its bare levels are that slab's, and the work is measured against it.", "The joined cell is the search's own, and wasn't started again from the lower bare film, so it may not be the lowest. A lower one would have a higher work, and could have another line-up and dipole.", "The comparison with measurements had each search's own bare slabs and joined cell, so it doesn't test a work that is found this way."], "why_null": "Values of bare_ionisation_energy_eV, bare_electron_affinity_eV and interface_dipole_eV that aren't known to be sound are left out."}, "run_times": ["structure search with the learned potential PET-MAD and D3 (260 atoms): 2,387 s on 16 vCPUs (AMD EPYC).", "r²SCAN+rVV10 potentials and edges of a bulk crystal in our DFT code, 2 runs (5 to 10 atoms): 5 to 7 s each on 16 vCPUs (AMD EPYC, Intel Xeon).", "HSE06 band edges of a bulk crystal in our DFT code, 2 runs (5 to 10 atoms): 6 to 14 s each on 16 vCPUs (AMD EPYC, Intel Xeon).", "r²SCAN+rVV10 relaxation of a slab in our DFT code, 7 runs (110 to 260 atoms): 68 to 1,476 s each on 16 vCPUs (AMD EPYC, Intel Xeon).", "r²SCAN+rVV10 single point of a slab in our DFT code, 3 runs (260 atoms): 964 to 1,152 s each on 60 vCPUs (Intel Xeon).", "r²SCAN+rVV10 single point of a slab in our DFT code, 4 runs (110 to 150 atoms): 117 to 249 s each on 16 vCPUs (AMD EPYC, Intel Xeon).", "r²SCAN+rVV10 relaxation of the film that starts from the table's slab in our DFT code (150 atoms): 287 s on 16 vCPUs (Intel Xeon).", "r²SCAN+rVV10 single point of the film that starts from the table's slab in our DFT code (150 atoms): 239 s on 16 vCPUs (Intel Xeon).", "HSE06 band edges of BaTiO₃, at listed points and over the zone, in our DFT code (5 atoms): 11 s on 16 vCPUs (AMD EPYC).", "HSE06 band edges of CaPtO₃, at listed points and over the zone, in our DFT code (10 atoms): 29 s on 16 vCPUs (Intel Xeon)."]}